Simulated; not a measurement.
{"what": "One Ar atom of 50 eV hits bare Si(100), with buckled dimers (p(2×2)), after adding 13.5 F per nm², at 30° from the normal, as an ion from a plasma would", "aimed_at": "point 2 of an evenly scattered sequence, travelling at 36° from the x axis", "series": "Other records change one of the energy, the projectile, the angle, the aim and the surface.", "method": "Born–Oppenheimer dynamics on r²SCAN forces from plane-wave PAW DFT in VASP, at a cutoff of 400 eV, with the PAW files Si_GW, H_GW, F_GW_new and Ar_GW, the Γ point, Gaussian smearing of 0.08 eV and no dipole correction. Our script moved the atoms by velocity Verlet, with a varying time step. The slab was relaxed in r²SCAN, to forces of 0.04 eV/Å, and starts at rest, with no thermal or zero-point motion. The Ar arrives as a neutral atom with 50 eV far from the surface, and stands for an ion that has been neutralised on its way in. The atoms at the slab's back are on weak springs, with friction and a mass of at least 16 daltons, so that they take up the shock as a deep solid would. Atoms over 6.1 Å to the side of the first contact have a weaker friction, which takes up what would have spread sideways, unless the projectile has touched them or they're off their sites. Spin-polarised states are tried as atoms come loose. They're also tried every 70 steps while a bond is broken. If a trial's state is lower, and the atom or group that gains the moment is loose, that gets the difference back as motion, having been pulled back by too high a state. Otherwise the difference is lost. Whatever comes clear of the slab is taken out of the cell, and its energy is corrected for the rest of its way by calculating it and the slab apart. The run ends 60 fs after the last atom had 1 eV or was on its way out, or at a limit of time or steps. It goes on for up to 510 fs after the hardest collision while a halogen, or a projectile heavier than He, is driven in and most of the energy is potential, since it may then rebound. If a bond has changed, an atom other than H is over 2 Å from its place, or the slab has gained or lost an atom, it's then relaxed with its back held, which is a sudden quench.", "surface": "The slab was cut from the bulk crystal, with 7 atomic layers and an H-capped back. The lowest 2 layers and their H are held. The p(2×2) buckling stands in for the real face's closely related c(4×2). The modified layer is the lowest of 15,369 structures that a search on learned potentials tried, of which r²SCAN+rVV10 in our DFT code relaxed and ranked the best. It needn't be the form that a plasma leaves. For this impact it was repeated sideways, to 2 times the area. The cell is Si₁₁₂F₃₂H₃₂, over 236 Å², and 10.9 Å thick. Here only 64 atoms count as its back, and the rest are free. Before the impact, as judged by distance, 32 of the cell's 32 F atoms are already bonded to the host (as 4 SiF, 8 SiF₂ and 4 SiF₃).", "known_errors": "This is one trajectory, and no yield or mean. The first collision changes smoothly with the aim and the energy, but what leaves and what damage stays can change wholly with a shift of a few tenths of an Å, as a real surface's vibrations would bring. The surface is undamaged, where one under a plasma is soon disordered. The electrons stay in their ground state, so an ion's neutralisation energy and any heating of the electrons are left out. Along the part of its path that lies no more than 1 Å outside the slab, Lindhard and Scharff's formula puts the projectile's loss to them at 2.3 eV (5% of its energy), which is only a rough guide for so slow an atom. The usual cells' sizes and frictions were tested with the learned potential NEP89 and a ZBL repulsion, on 780 impacts of Ar at 25 to 75 eV on 13 surfaces, against cells of about 800 to 1,500 atoms, which for the amorphous ones were wider but no deeper. The projectile's fate was the same in 97%, and the energy that it kept differed by a mean 0.4% of the impact's. Where either cell lost an atom off its top, both lost as many in about 70%. The counts of broken bonds differed by 28% of their mean. This sort of impact hasn't been checked against measurements.", "depths": "Depths count down from the host's top, which is the highest atom of its own elements in the slab at rest, outside any loose molecule, and are negative above that. Bonds are judged by distance.", "first_atoms_near_the_line_of_flight_in_r²SCAN": [{"atom": "F", "depth_Å": -0.95, "off_the_line_by_Å": 1.92, "bonded_to": "1 Si", "its_shortest_bond_Å": 1.57, "Bader_charge_e": -0.82}, {"atom": "F", "depth_Å": -0.53, "off_the_line_by_Å": 1.79, "bonded_to": "1 Si", "its_shortest_bond_Å": 1.59, "Bader_charge_e": -0.83}, {"atom": "F", "depth_Å": 0.81, "off_the_line_by_Å": 0.94, "bonded_to": "1 Si", "its_shortest_bond_Å": 1.62, "Bader_charge_e": -0.86}, {"atom": "Si", "depth_Å": 0.96, "off_the_line_by_Å": 0.83, "bonded_to": "2 Si and 2 F", "its_shortest_bond_Å": 1.59, "Bader_charge_e": 1.54}], "outcome_in_r²SCAN": "The Ar is reflected, and keeps 2.47 eV (4.9% of its energy). Knocked off the top: SiF₂. Once relaxed, atoms of the slab that have moved by over 1 Å: 2 Si and 9 F (the deepest began 1.0 Å beneath the host's top), of which 3 took a like atom's place (2 with no change of bonds, as when a group turns). The furthest move is 5.17 Å. Bonds between its remaining atoms that are broken: 4 Si–Si and 3 Si–F. New ones: 4 Si–F and 3 Si–Si (1.59 to 2.46 Å).", "the_trajectory_in_r²SCAN": {"fs": 469, "steps": 203, "the_projectile's_greatest_depth_Å": 1.72, "its_closest_approaches_Å": {"F": 1.62, "Si": 1.44}, "falls_to_a_lower_electronic_state": ["0.14 eV at 93 fs", "0.29 eV at 385 fs"], "what_came_clear": [{"what": "Ar", "through": "the top", "clear_after_fs": 338, "kinetic_energy_far_away_eV": 2.47, "degrees_from_the_normal": 6, "turned_by_degrees": 144, "cost_of_the_rest_of_its_way_when_taken_out_eV": 0.02}, {"what": "SiF₂", "through": "the top", "clear_after_fs": 409, "from_depths_Å": [0.2, -0.9, -0.4], "degrees_from_the_normal": 27, "cost_of_the_rest_of_its_way_when_taken_out_eV": 0.01, "kinetic_energy_of_spinning_and_vibrating_then_eV": 0.33}], "greatest_kinetic_energy_of_one_of_the_slab's_atoms_eV": {"Si": {"in_the_trajectory": 14.94, "from_a_head-on_collision_of_two_free_atoms": 48.48}, "F": {"in_the_trajectory": 9.94, "from_a_head-on_collision_of_two_free_atoms": 43.68}}, "where_the_energy_is_at_the_end_eV": {"the_motion_of_all_that_left": 3.66, "the_motion_of_all_that_stayed": 11.46, "potential_energy": 17.11, "taken_up_by_friction": 17.61, "lost_in_changes_of_electronic_state": 0.43, "lost_by_the_total's_error": -0.27}, "some_steps": {"columns": ["fs", "the projectile's depth, Å", "its kinetic energy, eV", "its nearest atom, Å", "the slab's kinetic energy, eV", "the potential energy, eV"], "rows": [[0.8, -3.44, 50.02, "F 3.25", 0.0, -0.02], [5.0, -2.88, 49.97, "F 2.76", 0.0, 0.04], [9.2, -2.32, 49.6, "F 2.34", 0.0, 0.41], [13.4, -1.76, 48.54, "F 2.07", 0.06, 1.42], [17.7, -1.2, 47.25, "F 2.03", 0.29, 2.47], [22.0, -0.64, 44.02, "F 1.95", 0.69, 5.29], [26.7, -0.08, 32.53, "Si 1.65", 3.16, 14.28], [30.1, 0.27, 17.03, "Si 1.44", 11.05, 22.08], [77.7, 1.72, 1.81, "Si 2.33", 23.84, 24.25], [138.5, 1.01, 2.44, "F 2.51", 14.16, 31.41], [238.8, 0.06, "F 2.65", 15.13, 27.6], [322.7, -2.38, 2.5, "F 3.42", 14.86, 22.02], [364.7, null, null, null, 14.86, 20.16], [448.3, null, null, null, 12.06, 17.48]]}}, "the_hardest_collision": {"about": "The step with the greatest force on the projectile, before anything had left. Its potential energy counts from the slab at rest and the projectile far away, and is a single point in each method on r²SCAN's structures. ", "fs": 30.1, "depth_Å": 0.27, "nearest_atom": "Si", "distance_Å": 1.44, "r²SCAN_force_eV_per_Å": 62.9, "the_projectile's_kinetic_energy_eV": 17.03, "potential_energy_eV": {"r²SCAN": 22.09, "r²SCAN+rVV10": 21.9, "PBEsol": 21.12, "RPBE": 22.7}, "the_methods'_spread": "1.58 eV, which is 3% of the impact's energy"}, "afterwards": {"about": "The slab was relaxed in r²SCAN to forces of 0.07 eV/Å, which can leave a few tenths of an eV of strain. The lasting energy is that of this slab, and of each atom or group that was taken out, relaxed and at rest, over the untouched slab's and the free projectile's. The other methods' are single points on r²SCAN's structures. One k-point couples the damage to its periodic images, so each method's value includes +0.13 eV, by which a shifted 2×2 mesh changes r²SCAN's on the same structures. Each atom's places are those of its periodic image that began nearest the first contact, which needn't be the one that was pushed.", "lasting_energy_eV (negative is downhill)": {"r²SCAN": 5.59, "r²SCAN+rVV10": 5.83, "PBEsol": 5.24, "RPBE": 4.83}, "methods_on_its_sign": "they agree", "starting_places_with_no_like_atom_within_1_Å": "3 Si and 8 F", "net_moment_before_and_after_μB": [0.0, 2.0], "the_furthest_moves_of_over_1_Å": ["Si from 2.65 1.06 -0.96 to 7.03 -1.67 -0.60", "F from 1.52 2.21 -0.81 to 0.16 4.28 -1.58", "F from 6.99 -3.03 -1.01 to 7.50 -1.33 0.88", "F from -0.43 4.04 -0.53 to 1.10 2.35 -0.40", "F from -5.72 -1.08 -0.54 to -5.37 0.63 0.36", "F from 2.35 4.18 0.98 to 2.91 6.01 0.57", "F from 3.06 0.68 0.53 to 2.50 0.15 -1.18", "Si from 3.93 7.15 0.00 to 4.90 8.70 -0.41", "F from -4.69 1.03 0.37 to -3.06 1.36 0.75", "F from -2.65 3.16 0.35 to -1.01 3.41 0.72"]}, "starting_structure": {"about": "36 atoms at and beneath the first contact, relaxed in r²SCAN. All places are in Cartesian Å, with x and y from the aim, and z from the host's top. The line of flight crosses x = y = 0 at z = 2.95.", "cell": [[10.872, 10.872, 0.0], [-10.872, 10.872, 0.0], [0.0, 0.0, 24.9]], "r²SCAN_gap_on_these_k-points_eV": 1.62, "atoms": ["F 2.35 4.18 0.98", "F -0.57 1.90 0.95", "F -3.57 -1.15 0.93", "F 3.17 -2.46 0.59", "F 3.06 0.68 0.53", "F 0.55 -2.65 0.39", "F -4.69 1.03 0.37", "F -2.65 3.16 0.35", "Si 3.93 -3.72 0.00", "Si 2.99 5.06 -0.19", "F -0.99 -0.72 -0.22", "Si -1.25 2.70 -0.23", "Si -4.31 -0.39 -0.23", "F -0.43 4.04 -0.53", "F 5.16 -1.08 -0.55", "F 1.52 2.21 -0.81", "Si -0.01 -1.82 -0.85", "Si 2.65 1.06 -0.96", "F -3.88 -3.03 -1.01", "Si -2.88 -4.30 -1.02", "Si 1.53 -0.61 -2.14", "Si 4.31 2.19 -2.16", "Si -1.17 -3.28 -2.23", "Si -1.65 1.69 -2.29", "Si -3.34 -0.04 -2.31", "Si 2.16 5.37 -2.35", "Si 3.85 -3.75 -2.37", "Si -2.62 3.51 -3.47", "Si 0.27 -4.62 -3.48", "Si 0.16 0.77 -3.51", "Si 2.89 -1.95 -3.52", "Si -2.47 -1.85 -3.56", "Si 2.99 3.55 -3.59", "Si 1.52 2.20 -4.83", "Si 1.53 -3.24 -4.92", "Si -1.12 -0.55 -4.96"]}, "run_times": ["r²SCAN relaxation in VASP (176 atoms): 3,871 s on 32 vCPUs (AMD EPYC).", "single points of a free atom or molecule in VASP, in several spin states (r²SCAN), 2 runs (1 to 3 atoms): 32 to 74 s each on 16 vCPUs (AMD EPYC, Intel Xeon).", "a leg of a r²SCAN trajectory in VASP, 6 runs (177 atoms): 4,195 to 7,556 s each on 32 vCPUs (AMD EPYC, Intel Xeon).", "r²SCAN relaxation in VASP, after an impact, 2 runs (173 atoms): 8,571 to 14,974 s each on 32 vCPUs (AMD EPYC).", "single points in VASP (r²SCAN, r²SCAN+rVV10, PBEsol, RPBE), 3 runs (173 to 177 atoms): 379 to 1,173 s each on 32 vCPUs (AMD EPYC).", "single points of a free atom or molecule in VASP, in several spin states (r²SCAN, r²SCAN+rVV10, PBEsol, RPBE), 2 runs (1 to 3 atoms): 54 to 116 s each on 16 vCPUs (AMD EPYC).", "r²SCAN relaxation in VASP, after an impact (3 atoms): 215 s on 4 vCPUs (Intel Xeon).", "single point in VASP (r²SCAN), 2 runs (173 to 176 atoms): 701 to 2,064 s each on 32 vCPUs (AMD EPYC).", "r²SCAN single point in VASP, with Bader's charges by critic2 (176 atoms): 1,008 s on 32 vCPUs (AMD EPYC)."]}